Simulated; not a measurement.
{"formula": "Ac3BiSn4O14", "space_group": "R-3m", "property": "orbital make-up of the electronic states", "method": {"name": "r²SCAN, with Löwdin's projections of the states", "program": "our DFT code", "known_error": "In our tests on 61 crystals, our DFT code and VASP agreed within 0.05 eV on a centre and 1 point on a share nine times in ten, but another choice of orbitals often changes a share by 10 to 60% of itself, and typically moves a centre by 0.1 eV, or by 0.3 for an early metal's d and 0.7 for a metal's p."}, "notes": ["Our DFT code projects the states on free atoms' orbitals, made orthogonal by Löwdin's method, and our own script averages over energy, so counts and shares are approximate.", "A shell's centre is the mean energy of the middle 80% of its filled states, over all its element's atoms, and its marks are the means around their 10% and 90% points. Its count includes its share of the bonds, so a formally empty shell has one too.", "What a shell has below the lowest energy that is counted, as in the 2s bands of N, O and F, is left out, so its count can be short.", "Energies are from the valence-band top, and states are counted down to −12 eV, or −17 for Bi 6s and Sn 5s. A shell may have gaps between its marks, so its centre is a mean and needn't be a level. Weight in a distant band can pull a mark far out, and the centre too.", "The shares of the highest filled and the lowest empty state are means over any states that are degenerate with them. Those within 0.3 eV can differ, since a flatter band nearby can outweigh that state.", "The rest of the states lies in shells that aren't named, such as most elements' outer s, or in no orbital, as between the atoms. Most metals' empty p shells aren't projected on, so their neighbours' counts and shares take in part of that weight.", "The d shell of Ac is wide enough to take in part of the neighbours' states, so its weight in the filled states can be too high.", "The f shell of Ac is empty in the free atom, so its count is mixed in from other states, and its weight in the filled states depends much on the projection.", "These states are calculated without spin–orbit coupling, which would split Bi 6p and Sn 5p."], "values": {"filled_shells": {"Bi 6s": {"electrons_per_atom": 1.8, "centre_eV": -7.62, "lower_mark_eV": -9.5, "upper_mark_eV": -0.1}, "Bi 6p": {"electrons_per_atom": 1.3, "centre_eV": -3.08, "lower_mark_eV": -4.1, "upper_mark_eV": -1.6}, "Ac 6d": {"electrons_per_atom": 1.0, "centre_eV": -2.27, "lower_mark_eV": -5.2, "upper_mark_eV": -0.7}, "Ac 5f": {"electrons_per_atom": 0.4, "centre_eV": -2.05, "lower_mark_eV": -7.1, "upper_mark_eV": -0.5}, "Sn 5s": {"electrons_per_atom": 0.7, "centre_eV": -5.86, "lower_mark_eV": -7.9, "upper_mark_eV": -3.6}, "Sn 5p": {"electrons_per_atom": 0.9, "centre_eV": -3.22, "lower_mark_eV": -4.8, "upper_mark_eV": -1.7}, "O 2p": {"electrons_per_atom": 4.9, "centre_eV": -1.75, "lower_mark_eV": -4.6, "upper_mark_eV": -0.4}}, "shares_within_0.3_eV_of_the_valence_band_top_percent": {"O 2p": 86, "Bi 6s": 8, "Ac 6d": 2, "Ac 5f": 2, "the rest": 3}, "shares_within_0.3_eV_of_the_conduction_band_bottom_percent": {"Sn 5s": 38, "O 2p": 23, "Bi 6p": 2, "Ac 6d": 2, "Bi 6s": 2, "Sn 5p": 1, "the rest": 33}, "shares_of_the_highest_filled_state_percent": {"O 2p": 72, "Bi 6s": 18, "Ac 6d": 4, "Ac 5f": 3, "the rest": 3}, "shares_of_the_lowest_empty_state_percent": {"Sn 5s": 39, "O 2p": 20, "Ac 6d": 2, "Bi 6s": 2, "the rest": 36}}, "structure": {"cell": {"a": 7.692, "c": 18.709}, "sites": [["Bi", "3a", 0, 0, 0], ["Ac", "9d", 0.5, 0, 0.5], ["Sn", "3b", 0, 0, 0.5], ["Sn", "9e", 0.5, 0, 0], ["O", "6c", 0, 0, 0.1201], ["O", "18h", 0.1347, 0.8653, 0.4425], ["O", "18h", 0.1352, 0.8648, 0.6915]], "relaxed_in": "r²SCAN", "starting_structure": "a guess, made by putting other elements into another crystal's structure, and relaxing or resizing it with learned potentials"}, "ground_state": {"method": "r²SCAN", "program": "our DFT code", "energy_above_hull_meV_per_atom": 0, "magnetic_order": "none"}, "notes_on_the_results": {"notes": ["The remaining notes are on the crystal's structure and ground state.", "Without spin–orbit coupling, a wide gap in r²SCAN of an oxide of Bi is typically within about 10% of the measured edge of absorption."]}, "run_times": {"this_property": ["Our DFT code, r²SCAN single point with density of states (22 atoms, 4×4×4 k-mesh, 9×9×9 k-mesh for the density of states): 24 s on 16 vCPUs (AMD EPYC)."]}}